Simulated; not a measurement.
{"material": "Pm-3n Mo₃Ge(100) on I4/mmm Ca₄P₂O(001)", "family": "metals on semiconductors and insulators", "design": {"substrate": "Ca4P2O", "film": "Mo3Ge", "fit": 1}, "method": "One abrupt interface between two stoichiometric slabs in vacuum, at 0 K, with the film strained to the substrate. Indices are on the axes of each space group's standard setting. Each crystal was relaxed beforehand in r²SCAN+rVV10 in VASP. The learned potential PET-MAD ranked its faces and endings, and with D3 chose the arrangement, and but for magnetic metals and some other magnets set the film's thinning and inner displacements and each slab's far face, which DFT holds as they are. r²SCAN+rVV10 in our DFT code (PAW, 480 eV, dipole correction) relaxed up to 6 Å on each side of the interface, and the same atoms of each slab alone, for up to three pairs of endings. The values are those of the pair with the highest work of separation less the cost of its two cuts, which is the potential's less what the bare slabs gain in DFT. Band edges are those of the unstrained bulk crystals in HSE06, plus any spin–orbit shift from r²SCAN in VASP, lined up by the atoms' potentials in each slab's middle, and followed to the interface along any field there.", "check_against_measurements": {"summary": "The barriers were compared with published measurements on 249 pairs, whatever face was measured and with a pair's two barriers related by its measured gap, and were 0.45 eV off for electrons and 0.53 for holes (root mean square), with the largest misses on wide gaps. Their differences between two substrates under one metal beat predicting none, though for electrons only narrowly without the gaps of over 5 eV, but those between two metals on one substrate didn't: they were 0.44 eV off against 0.38, though 70% of those measured at 0.2 eV or more had the right sign. The works were compared with those of 62 pairs, mostly from liquid drops on ceramics or glass and then raised by 28% (the median by which the solid metals' calculated surface energies exceed their liquids' measured surface tensions), and were 0.76 J/m² too high on average, most of all on nitrides, SiC and diamond, and their differences were worse than predicting none (1.04 against 0.54 J/m²). The dipole is unchecked. Where two metals' barriers were calculated to differ by 0.65 eV or more, the measured difference was typically a third of that, so a ranking of metals is the calculation's, and may not hold in real contacts. The 25 electron barriers that were calculated at 0.6 eV or less, with 1.5 eV or more for holes, were 0.5 eV too low on average. About a fifth of the library was added after this comparison: most of its magnets, ordered alloys and semimetals, every crystal of over 24 atoms, and those with Pr, Nd or a noble gas. Eleven electron barriers with those metals, seven of them Cr's, were then 0.77 eV off, or 0.43 without Cr on BN, which was 2.2 eV too low. Three more were stopped unfinished.", "properties": {"electron barrier": {"bar": "missed, with an error in a change of substrate of 0.63 eV, against a bar of 0.40 and 1.31 for predicting no change", "least_change_taken_as_resolved": "0.65 eV"}, "hole barrier": {"bar": "missed, with an error in a change of substrate of 0.80 eV, against a bar of 0.40 and 1.71 for predicting no change", "least_change_taken_as_resolved": "0.8 eV"}}, "failed": {"a barrier's change between two metals on one substrate": "an error of 0.44 eV, against a bar of 0.40 and 0.38 for predicting no change", "work of separation": "an error in a change of 1.04 J/m², against a bar of 0.45 and 0.54 for predicting no change"}}, "known_limit": "Against measurements of liquid metals on crystals with a gap, this method's works of separation did worse than predicting no change. They are those of ideal, clean faces, and can be many times the measured ones, above all on diamond, SiC and nitrides. Our DFT code often warns that a k-mesh, which is shifted off Γ, lacks the crystal's symmetry. For 107 bulk crystals with that warning, the HSE06 gaps were within 0.1 eV of VASP's. Its effect on the slabs is untested.", "warnings": ["Nothing tests how far the two crystals would react in time, or whether this interface could be grown. Other faces, endings or oxygen contents can give very different values."], "caution": "Some of these results are doubtful; see the notes after them.", "substrate": {"formula": "Ca4P2O", "space_group": "I4/mmm", "lattice_lengths_A": [4.483, 4.483, 15.008], "face": "(001)", "cells_in_the_ending": 1, "outer_planes_before_relaxing": "Ca, P at 0.6 Å, Ca₂O at 2.6 Å", "on_the_relaxed_bare_face": "each element's outermost atom lies at a depth of 0.0 Å for Ca, 0.4 Å for P and 2.4 Å for O", "hse06_gap_eV": 2.04, "r2scan_rvv10_gap_without_spin_orbit_coupling_eV": 1.58, "spin_orbit_coupling_included": false, "bare_ionisation_energy_eV": 3.97, "bare_electron_affinity_eV": 1.94}, "film": {"formula": "Mo3Ge", "space_group": "Pm-3n", "lattice_lengths_A": [4.932, 4.932, 4.932], "face": "(100)", "cells_in_the_ending": 1, "outer_planes_before_relaxing": "Mo, Mo₂Ge at 1.2 Å, Mo at 2.5 Å", "on_the_relaxed_bare_face": "each element's outermost atom lies at a depth of 0.0 Å for Mo and 1.0 Å for Ge", "note": "The lattice lengths are the unstrained crystal's, and the bare levels the strained film's.", "bare_work_function_eV": 3.94}, "fit": "4 cells of Mo₃Ge(100) on 5 of Ca₄P₂O(001), with [001] along [2-10], in 100.5 Å² and 185 atoms; the film is strained by +1.6% and +1.6% in the plane and −0.6% along its normal", "values": {"electron_barrier_eV": 0.47, "hole_barrier_eV": 1.57, "work_of_separation_J_per_m2": 1.75, "shortest_distance_across_A": 2.45, "interface_dipole_eV": 1.53}, "standard_errors": {}, "definitions": {"electron_barrier_eV": "The substrate's conduction edge less the Fermi level.", "hole_barrier_eV": "The Fermi level less the substrate's valence edge.", "work_of_separation_J_per_m2": "The energy to part the interface into two relaxed slabs, with the film still strained.", "shortest_distance_across_A": "The shortest distance between an atom of the substrate and one of the film.", "interface_dipole_eV": "How far joining raises the film's levels against the substrate's, from where a common vacuum level puts them."}, "search": ["the learned potential PET-MAD, with D3's dispersion, relaxed 32 placings of 2 pairs of endings, and has a work of separation of 1.88 J/m² for this one", "Ca₄P₂O ends, before relaxing and in one cell of its face, in Ca, P at 0.6 Å, Ca₂O at 2.6 Å", "Mo₃Ge ends, before relaxing and in one cell of its face, in Mo, Mo₂Ge at 1.2 Å, Mo at 2.5 Å"], "other_endings": ["in the same DFT with Mo₃Ge ending in Mo₂Ge, Mo at 1.2 Å, Mo₂Ge at 2.5 Å, which ranks 0.49 J/m² behind: electron barrier 0.57 eV, hole barrier 1.47 eV, dipole +2.10 eV and work of separation 1.31 J/m², with a bare work function of 4.60 eV for Mo₃Ge and Mo–P nearest across (its joined cell's furthest atom, of Ca, moved 0.84 Å)"], "bonding": "shortest distance across 2.45 Å (Mo–P, the film's atom first); contacts within 1.17 times their covalent radii and 0.7 Å of both atoms' shortest: Mo–P 6.0 per nm² at 2.45–2.63 Å, Mo–Ca 11.9 per nm² at 2.96–3.53 Å, Ge–Ca 3.0 per nm² at 2.96–3.22 Å", "structure": {"cell_A": [[4.483, 8.966, 0.0], [-8.966, 4.483, 0.0], [0.0, 0.0, 46.08]], "symbols": "Ca P Ca Ca O P Ca Ca P Ca Ca O P Ca Ca P Ca Ca O P Ca Ca P Ca Ca O P Ca Ca P Ca Ca O P Ca Ca P Ca Ca O P Ca Ca P Ca Ca O P Ca Ca P Ca Ca O P Ca Ca P Ca Ca O P Ca Ca P Ca Ca O P Ca Ca P Ca Ca O P Ca Ca P Ca Ca O P Ca Ca P Ca Ca O P Ca Ca P Ca Ca O P Ca Ca P Ca Ca O P Ca Mo Mo Ge Mo Mo Mo Ge Mo Mo Mo Ge Mo Mo Mo Ge Mo Mo Mo Ge Mo Mo Mo Ge Mo Mo Mo Ge Mo Mo Mo Ge Mo Mo Mo Ge Mo Mo Mo Ge Mo Mo Mo Ge Mo Mo Mo Ge Mo Mo Mo Ge Mo Mo Mo Ge Mo Mo Mo Ge Mo Mo Mo Ge Mo Mo Mo Ge Mo Mo Mo Ge Mo Mo Mo Ge Mo Mo Mo Ge Mo", "substrate_atoms": 105, "positions_from_the_learned_potential_A": [[-4.48, 4.49, 6.73], [-2.25, 6.72, 7.18], [-2.24, 4.48, 9.24], [-4.49, 6.72, 9.24], [-4.48, 4.48, 9.2], [-2.24, 6.72, 11.3], [-0.0, 8.97, 11.86], [-2.24, 6.72, 14.16], [-4.48, 4.48, 14.72], [-4.48, 6.72, 16.76], [-2.24, 4.48, 16.76], [-2.24, 6.72, 16.76], [-4.48, 4.48, 18.8], [-2.24, 6.72, 19.36], [-4.48, 4.48, 21.67], [-2.24, 6.72, 22.23], [-2.21, 4.53, 24.21], [-4.51, 6.73, 24.11], [-4.5, 4.48, 24.36], [-2.2, 6.74, 26.14], [0.33, 8.95, 26.9], [-4.48, 8.97, 6.73], [-2.25, 11.21, 7.18], [-2.24, 8.96, 9.24], [-4.49, 11.21, 9.24], [-4.48, 8.96, 9.2], [-2.24, 11.21, 11.3], [-4.48, 4.48, 11.86], [-2.24, 11.21, 14.16], [-4.48, 8.97, 14.72], [-4.48, 11.21, 16.76], [-2.24, 8.97, 16.76], [-2.24, 11.21, 16.76], [-4.48, 8.97, 18.8], [-2.24, 11.21, 19.36], [-4.48, 8.97, 21.67], [-2.24, 11.21, 22.23], [-2.25, 8.99, 24.32], [-4.54, 11.18, 24.49], [-4.47, 8.94, 24.16], [-3.02, 11.19, 26.93], [-4.26, 4.8, 26.82], [0.0, 0.01, 6.73], [-6.73, 6.72, 7.18], [-6.73, 4.48, 9.24], [-0.0, 2.24, 9.24], [4.48, 8.96, 9.2], [-6.72, 6.72, 11.3], [-4.48, 8.97, 11.86], [-6.72, 6.72, 14.16], [0.0, 0.0, 14.72], [0.0, 2.24, 16.76], [-6.72, 4.48, 16.76], [-6.72, 6.72, 16.76], [0.0, 0.0, 18.8], [-6.72, 6.72, 19.36], [-8.97, 4.48, 21.67], [-6.72, 6.72, 22.23], [-6.76, 4.42, 24.35], [0.0, 2.24, 24.14], [4.46, 8.97, 24.24], [-6.74, 6.68, 26.16], [-4.41, 8.4, 27.08], [0.0, 4.49, 6.73], [2.24, 6.72, 7.18], [2.24, 4.48, 9.24], [-0.0, 6.72, 9.24], [-0.0, 4.48, 9.2], [2.24, 6.72, 11.3], [4.48, 8.97, 11.86], [2.24, 6.72, 14.16], [0.0, 4.48, 14.72], [0.0, 6.72, 16.76], [-6.72, 8.97, 16.76], [2.24, 6.72, 16.76], [0.0, 4.48, 18.8], [2.24, 6.72, 19.36], [0.0, 4.48, 21.67], [2.24, 6.72, 22.23], [-6.7, 8.99, 24.23], [0.03, 6.72, 24.31], [0.02, 4.47, 24.21], [2.16, 6.74, 26.23], [-0.3, 0.27, 26.86], [0.0, 8.97, 6.73], [-2.25, 2.24, 7.18], [2.24, 8.96, 9.24], [-0.0, 11.21, 9.24], [-0.0, 8.96, 9.2], [-2.24, 2.24, 11.3], [-0.0, 4.48, 11.86], [-2.24, 2.24, 14.16], [0.0, 8.97, 14.72], [-4.48, 2.24, 16.76], [2.24, 8.97, 16.76], [-2.24, 2.24, 16.76], [0.0, 8.97, 18.8], [-2.24, 2.24, 19.36], [0.0, 8.97, 21.67], [-2.24, 2.24, 22.23], [2.24, 8.92, 24.14], [-4.4, 2.26, 24.2], [-0.0, 9.01, 24.37], [-2.26, 2.33, 26.16], [0.14, 4.26, 26.86], [-0.51, 4.81, 39.14], [1.68, 3.71, 39.14], [1.7, 6.51, 39.35], [-0.54, 7.62, 38.38], [1.14, 5.38, 36.96], [2.26, 7.62, 36.95], [-1.66, 5.38, 36.9], [-0.54, 7.62, 35.84], [-0.54, 4.82, 34.56], [1.7, 3.7, 34.56], [1.7, 6.5, 34.56], [-0.54, 7.63, 33.33], [1.14, 5.41, 32.14], [2.31, 7.61, 32.13], [-1.65, 5.39, 32.2], [-0.56, 7.64, 30.81], [-0.54, 4.77, 29.87], [1.73, 3.76, 29.84], [1.5, 6.55, 29.59], [-1.31, 6.88, 28.43], [1.73, 9.29, 39.14], [3.92, 8.2, 39.14], [-0.54, 2.02, 39.35], [-2.78, 3.14, 38.38], [-1.1, 0.9, 36.96], [0.02, 3.14, 36.95], [0.58, 9.87, 36.9], [-2.78, 3.14, 35.84], [1.7, 9.31, 34.56], [3.94, 8.18, 34.56], [-0.54, 2.02, 34.56], [-2.78, 3.14, 33.38], [-1.11, 0.93, 32.17], [0.05, 3.12, 32.15], [0.56, 9.84, 32.18], [-2.76, 3.11, 30.95], [1.75, 9.39, 29.86], [3.95, 8.26, 29.86], [-0.42, 2.06, 29.55], [-2.85, 2.62, 28.54], [-4.99, 7.05, 39.14], [-2.8, 5.95, 39.14], [-2.78, 8.75, 39.35], [-5.02, 9.87, 38.38], [-3.34, 7.62, 36.96], [-2.22, 9.86, 36.95], [-6.14, 7.62, 36.9], [-5.02, 9.87, 35.84], [-5.02, 7.06, 34.56], [-2.78, 5.94, 34.56], [-2.78, 8.74, 34.56], [-5.0, 9.89, 33.28], [-3.33, 7.61, 32.15], [-2.24, 9.86, 32.12], [-6.13, 7.67, 32.19], [-5.02, 9.9, 30.64], [-5.03, 6.98, 29.89], [-2.84, 5.81, 29.89], [-2.77, 8.75, 29.68], [-5.23, 10.97, 28.24], [-2.75, 11.53, 39.14], [-0.56, 10.44, 39.14], [-5.02, 4.27, 39.35], [-7.26, 5.38, 38.38], [-5.58, 3.14, 36.96], [-4.46, 5.38, 36.95], [-3.9, 12.11, 36.9], [-7.26, 5.38, 35.84], [-2.78, 11.55, 34.56], [-0.54, 10.43, 34.56], [-5.02, 4.26, 34.56], [-7.27, 5.37, 33.36], [-5.56, 3.12, 32.11], [-4.5, 5.37, 32.18], [-3.84, 12.07, 32.11], [-7.25, 5.37, 30.9], [-2.77, 11.56, 29.49], [-0.52, 10.46, 29.81], [-5.03, 4.2, 29.63], [-6.86, 6.0, 28.49]], "relaxed_positions_A": [[-4.48, 4.49, 6.73], [-2.25, 6.72, 7.18], [-2.24, 4.48, 9.24], [-4.49, 6.72, 9.24], [-4.48, 4.48, 9.2], [-2.24, 6.72, 11.3], [0.0, 8.97, 11.86], [-2.24, 6.72, 14.16], [-4.48, 4.48, 14.72], [-4.48, 6.72, 16.76], [-2.24, 4.48, 16.76], [-2.24, 6.72, 16.76], [-4.48, 4.48, 18.8], [-2.24, 6.72, 19.36], [-4.48, 4.48, 21.67], [-2.24, 6.72, 22.23], [-2.21, 4.52, 24.21], [-4.5, 6.74, 24.14], [-4.5, 4.49, 24.29], [-2.22, 6.76, 26.14], [0.24, 8.98, 26.9], [-4.48, 8.97, 6.73], [-2.25, 11.21, 7.18], [-2.24, 8.96, 9.24], [-4.49, 11.21, 9.24], [-4.48, 8.96, 9.2], [-2.24, 11.21, 11.3], [-4.48, 4.48, 11.86], [-2.24, 11.21, 14.16], [-4.48, 8.97, 14.72], [-4.48, 11.21, 16.76], [-2.24, 8.97, 16.76], [-2.24, 11.21, 16.76], [-4.48, 8.97, 18.8], [-2.24, 11.21, 19.36], [-4.48, 8.97, 21.67], [-2.24, 11.21, 22.23], [-2.27, 8.99, 24.27], [-4.53, 11.18, 24.52], [-4.48, 8.97, 24.05], [-3.0, 11.23, 26.99], [-4.23, 4.78, 26.87], [0.0, 0.01, 6.73], [-6.73, 6.72, 7.18], [-6.73, 4.48, 9.24], [-0.0, 2.24, 9.24], [4.48, 8.96, 9.2], [-6.72, 6.72, 11.3], [-4.48, 8.97, 11.86], [-6.72, 6.72, 14.16], [0.0, 0.0, 14.72], [0.0, 2.24, 16.76], [-6.72, 4.48, 16.76], [-6.72, 6.72, 16.76], [0.0, 0.0, 18.8], [-6.72, 6.72, 19.36], [-8.97, 4.48, 21.67], [-6.72, 6.72, 22.23], [-6.76, 4.43, 24.35], [0.01, 2.25, 24.15], [4.46, 8.97, 24.21], [-6.73, 6.68, 26.21], [-4.37, 8.38, 27.24], [0.0, 4.49, 6.73], [2.24, 6.72, 7.18], [2.24, 4.48, 9.24], [-0.0, 6.72, 9.24], [-0.0, 4.48, 9.2], [2.24, 6.72, 11.3], [4.48, 8.97, 11.86], [2.24, 6.72, 14.16], [0.0, 4.48, 14.72], [0.0, 6.72, 16.76], [-6.72, 8.97, 16.76], [2.24, 6.72, 16.76], [0.0, 4.48, 18.8], [2.24, 6.72, 19.36], [0.0, 4.48, 21.67], [2.24, 6.72, 22.23], [-6.7, 9.01, 24.24], [0.02, 6.73, 24.29], [0.02, 4.48, 24.14], [2.13, 6.78, 26.24], [-0.33, 0.27, 26.89], [0.0, 8.97, 6.73], [-2.25, 2.24, 7.18], [2.24, 8.96, 9.24], [-0.0, 11.21, 9.24], [-0.0, 8.96, 9.2], [-2.24, 2.24, 11.3], [0.0, 4.48, 11.86], [-2.24, 2.24, 14.16], [0.0, 8.97, 14.72], [-4.48, 2.24, 16.76], [2.24, 8.97, 16.76], [-2.24, 2.24, 16.76], [0.0, 8.97, 18.8], [-2.24, 2.24, 19.36], [0.0, 8.97, 21.67], [-2.24, 2.24, 22.23], [2.23, 8.93, 24.15], [-4.41, 2.27, 24.18], [-0.02, 9.02, 24.28], [-2.28, 2.34, 26.19], [0.19, 4.27, 26.93], [-0.46, 4.75, 39.2], [1.73, 3.65, 39.2], [1.75, 6.44, 39.41], [-0.49, 7.56, 38.44], [1.2, 5.32, 37.02], [2.32, 7.56, 37.02], [-1.61, 5.32, 36.96], [-0.49, 7.56, 35.91], [-0.49, 4.76, 34.62], [1.75, 3.64, 34.62], [1.75, 6.44, 34.62], [-0.48, 7.57, 33.36], [1.21, 5.34, 32.21], [2.33, 7.57, 32.2], [-1.59, 5.34, 32.25], [-0.51, 7.54, 30.87], [-0.53, 4.72, 29.92], [1.77, 3.67, 29.89], [1.57, 6.43, 29.67], [-1.31, 6.79, 28.43], [1.78, 9.23, 39.2], [3.98, 8.13, 39.2], [-0.49, 1.96, 39.41], [-2.73, 3.08, 38.44], [-1.05, 0.84, 37.02], [0.07, 3.08, 37.02], [0.63, 9.8, 36.96], [-2.73, 3.08, 35.91], [1.75, 9.24, 34.62], [4.0, 8.12, 34.62], [-0.49, 1.96, 34.62], [-2.74, 3.07, 33.44], [-1.04, 0.86, 32.22], [0.09, 3.07, 32.2], [0.62, 9.79, 32.22], [-2.71, 3.04, 31.02], [1.76, 9.26, 29.9], [4.03, 8.22, 29.91], [-0.41, 1.99, 29.61], [-2.81, 2.59, 28.62], [-4.94, 6.99, 39.2], [-2.75, 5.89, 39.2], [-2.73, 8.69, 39.41], [-4.97, 9.8, 38.44], [-3.29, 7.56, 37.02], [-2.17, 9.8, 37.02], [-6.09, 7.56, 36.96], [-4.97, 9.8, 35.91], [-4.97, 7.0, 34.62], [-2.73, 5.88, 34.62], [-2.73, 8.68, 34.62], [-4.97, 9.81, 33.32], [-3.31, 7.55, 32.22], [-2.17, 9.79, 32.18], [-6.09, 7.6, 32.24], [-4.95, 9.83, 30.69], [-5.01, 6.94, 29.96], [-2.81, 5.76, 29.95], [-2.7, 8.66, 29.78], [-5.22, 11.03, 28.25], [-2.7, 11.47, 39.2], [-0.51, 10.37, 39.2], [-4.97, 4.2, 39.41], [-7.21, 5.32, 38.44], [-5.53, 3.08, 37.02], [-4.41, 5.32, 37.02], [-3.85, 12.04, 36.96], [-7.21, 5.32, 35.91], [-2.73, 11.48, 34.62], [-0.49, 10.36, 34.62], [-4.97, 4.2, 34.62], [-7.22, 5.31, 33.4], [-5.53, 3.07, 32.18], [-4.44, 5.29, 32.24], [-3.82, 11.97, 32.18], [-7.18, 5.31, 30.99], [-2.71, 11.53, 29.59], [-0.47, 10.37, 29.87], [-4.97, 4.13, 29.67], [-6.87, 5.91, 28.53]], "largest_force_eV_per_A": 0.059}, "notes_on_the_results": {"warnings": ["The joined cell has rearranged, moving an atom of Mo in Mo₃Ge by 1.3 Å, and another search could end elsewhere."]}, "run_times": ["structure search with the learned potential PET-MAD and D3 (185 atoms): 332 s on 16 vCPUs (AMD EPYC).", "r²SCAN+rVV10 potentials and edges of a bulk crystal in our DFT code (7 atoms): 5 s on 16 vCPUs (AMD EPYC).", "HSE06 band edges of a bulk crystal in our DFT code (7 atoms): 6 s on 16 vCPUs (AMD EPYC).", "r²SCAN+rVV10 relaxation of a slab in our DFT code, 5 runs (80 to 185 atoms): 198 to 1,182 s each on 16 vCPUs (Intel Xeon).", "r²SCAN+rVV10 single point of a slab in our DFT code, 2 runs (185 atoms): 239 to 246 s each on 60 vCPUs (AMD EPYC).", "r²SCAN+rVV10 single point of a slab in our DFT code, 3 runs (80 to 105 atoms): 143 to 294 s each on 16 vCPUs (Intel Xeon)."]}